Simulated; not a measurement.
{"formula": "Li2Sr4Cd3P6", "space_group": "Cmcm", "property": "effective masses", "method": {"name": "r²SCAN without spin–orbit coupling or phonons, as the bare bands' conductivity masses, averaged over each edge's carriers at 300 K", "program": "The DFT code and BoltzTraP2 26.3.1", "known_error": "In our tests against HSE06 with spin–orbit coupling, r²SCAN's mean masses were 8% off for the electrons of 12 semiconductors and 13% off for the holes of nine, which were mostly too light."}, "notes": ["A carrier's mass is the harmonic mean over directions.", "The distance to the next band is the least at one k-point, among the states within 0.1 eV of the edge.", "Coordinates of k are in the reciprocal axes of the conventional cell."], "values": {"electron_mass_mₑ": 0.67, "electron_masses_by_direction_mₑ": {"along a": 0.53, "along c": 0.75, "along b": 0.82}, "electron_density_of_states_mass_mₑ": 1.2, "effective_density_of_conduction_states_at_300_K_per_cm3": 3.4e+19, "conduction_bottom_at": "near k = (0, 0.59, 0)", "distance_to_the_next_conduction_band_eV": 0.0, "hole_mass_mₑ": 0.55, "hole_masses_by_direction_mₑ": {"along a": 0.24, "along b": 0.86, "along c": 4.8}, "hole_density_of_states_mass_mₑ": 0.94, "effective_density_of_valence_states_at_300_K_per_cm3": 2.3e+19, "valence_top_at": "zone-boundary point k = (0, 1, 0)", "distance_to_the_next_valence_band_eV": 0.0}, "structure": {"cell": {"a": 4.37, "b": 19.444, "c": 16.052}, "sites": [["Li", "4c", 0, 0.0609, 0.25], ["Li", "4c", 0, 0.3495, 0.25], ["Sr", "8f", 0, 0.3285, 0.569], ["Sr", "8f", 0, 0.485, 0.1223], ["Cd", "4c", 0, 0.2014, 0.25], ["Cd", "8f", 0, 0.1495, 0.6193], ["P", "4c", 0, 0.6175, 0.25], ["P", "4c", 0, 0.9323, 0.25], ["P", "8f", 0, 0.0571, 0.0156], ["P", "8f", 0, 0.2776, 0.1136]], "relaxed_in": "r²SCAN", "starting_structure": "a guess, made by putting other elements into another crystal's structure, and relaxing or resizing it with learned potentials"}, "ground_state": {"method": "r²SCAN", "program": "dft", "energy_above_hull_meV_per_atom": 0, "magnetic_order": "none"}, "notes_on_the_results": {"notes": ["The remaining notes are on the crystal's structure and ground state.", "At its size, the gap in r²SCAN is typically 20 to 40% too narrow, by our tests, and can be under half the real one."]}, "run_times": {"this_property": ["r²SCAN single point with band energies, 7 runs (30 atoms, 40 k-points): from 17 s (bands at 1 k-point) to 2.3 min (bands at 320 k-points) on 16 vCPUs (Intel Xeon), summing to 8.9 min.", "BoltzTraP2, band interpolation and Boltzmann transport (30 atoms, 8 bands, 516 irreducible k-points): 9 s on 4 vCPUs (Intel Xeon).", "Together these used 2.4 vCPU-hours."]}}